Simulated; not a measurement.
{"material": "Pm-3m CuAu₃(110) on Pnma YScO₃(001)", "family": "metals on semiconductors and insulators", "design": {"substrate": "YScO3", "film": "CuAu3", "fit": 1}, "method": "One abrupt interface between two stoichiometric slabs in vacuum, at 0 K, with the film strained to the substrate. Indices are on the axes of each space group's standard setting. Each crystal was relaxed beforehand in r²SCAN+rVV10 in VASP. The learned potential PET-MAD ranked its faces and endings, and with D3 chose the arrangement, and but for magnetic metals and some other magnets set the film's thinning and inner displacements and each slab's far face, which DFT holds as they are. r²SCAN+rVV10 in our DFT code (PAW, 480 eV, dipole correction) relaxed up to 6 Å on each side of the interface, and the same atoms of each slab alone, for up to three pairs of endings. The values are those of the pair with the highest work of separation less the cost of its two cuts, which is the potential's less what the bare slabs gain in DFT. Band edges are those of the unstrained bulk crystals in HSE06, plus any spin–orbit shift from r²SCAN in VASP, lined up by the atoms' potentials in each slab's middle, and followed to the interface along any field there.", "check_against_measurements": {"summary": "The barriers were compared with published measurements on 249 pairs, whatever face was measured and with a pair's two barriers related by its measured gap, and were 0.45 eV off for electrons and 0.53 for holes (root mean square), with the largest misses on wide gaps. Their differences between two substrates under one metal beat predicting none, though for electrons only narrowly without the gaps of over 5 eV, but those between two metals on one substrate didn't: they were 0.44 eV off against 0.38, though 70% of those measured at 0.2 eV or more had the right sign. The works were compared with those of 62 pairs, mostly from liquid drops on ceramics or glass and then raised by 28% (the median by which the solid metals' calculated surface energies exceed their liquids' measured surface tensions), and were 0.76 J/m² too high on average, most of all on nitrides, SiC and diamond, and their differences were worse than predicting none (1.04 against 0.54 J/m²). The dipole is unchecked. Where two metals' barriers were calculated to differ by 0.65 eV or more, the measured difference was typically a third of that, so a ranking of metals is the calculation's, and may not hold in real contacts. The 25 electron barriers that were calculated at 0.6 eV or less, with 1.5 eV or more for holes, were 0.5 eV too low on average. About a fifth of the library was added after this comparison: most of its magnets, ordered alloys and semimetals, every crystal of over 24 atoms, and those with Pr, Nd or a noble gas. Eleven electron barriers with those metals, seven of them Cr's, were then 0.77 eV off, or 0.43 without Cr on BN, which was 2.2 eV too low. Three more were stopped unfinished.", "properties": {"electron barrier": {"bar": "missed, with an error in a change of substrate of 0.63 eV, against a bar of 0.40 and 1.31 for predicting no change", "least_change_taken_as_resolved": "0.65 eV"}, "hole barrier": {"bar": "missed, with an error in a change of substrate of 0.80 eV, against a bar of 0.40 and 1.71 for predicting no change", "least_change_taken_as_resolved": "0.8 eV"}}, "failed": {"a barrier's change between two metals on one substrate": "an error of 0.44 eV, against a bar of 0.40 and 0.38 for predicting no change", "work of separation": "an error in a change of 1.04 J/m², against a bar of 0.45 and 0.54 for predicting no change"}}, "known_limit": "Against measurements of liquid metals on crystals with a gap, this method's works of separation did worse than predicting no change. They are those of ideal, clean faces, and can be many times the measured ones, above all on diamond, SiC and nitrides.", "warnings": ["Nothing tests how far the two crystals would react in time, or whether this interface could be grown. Other faces, endings or oxygen contents can give very different values."], "substrate": {"formula": "YScO3", "space_group": "Pnma", "lattice_lengths_A": [5.715, 7.888, 5.417], "face": "(001)", "cells_in_the_ending": 1, "outer_planes_before_relaxing": "O₂, O at 0.3 Å, Y₂Sc₂ at 1.0 Å, O at 1.7 Å", "on_the_relaxed_bare_face": "each element's outermost atom lies at a depth of 0.0 Å for O, 0.7 Å for Y and 0.8 Å for Sc", "hse06_gap_eV": 6.3, "r2scan_rvv10_gap_without_spin_orbit_coupling_eV": 5.03, "spin_orbit_coupling_included": true, "bare_ionisation_energy_eV": 6.72, "bare_electron_affinity_eV": 0.42}, "film": {"formula": "CuAu3", "space_group": "Pm-3m", "lattice_lengths_A": [3.999, 3.999, 3.999], "face": "(110)", "cells_in_the_ending": 1, "outer_planes_before_relaxing": "CuAu, Au₂ at 1.4 Å, CuAu at 2.8 Å", "on_the_relaxed_bare_face": "each element's outermost atom lies at a depth of 0.0 Å for Au and 0.1 Å for Cu", "note": "The lattice lengths are the unstrained crystal's, and the bare levels the strained film's.", "bare_work_function_eV": 4.72}, "fit": "2 cells of CuAu₃(110) on 1 of YScO₃(001), with [1-10] along [100], in 45.1 Å² and 110 atoms; the film is strained by +1.1% and −1.4% in the plane and +0.7% along its normal", "values": {"electron_barrier_eV": 4.05, "hole_barrier_eV": 2.25, "work_of_separation_J_per_m2": 1.62, "shortest_distance_across_A": 1.89, "interface_dipole_eV": 0.26}, "standard_errors": {}, "definitions": {"electron_barrier_eV": "The substrate's conduction edge less the Fermi level.", "hole_barrier_eV": "The Fermi level less the substrate's valence edge.", "work_of_separation_J_per_m2": "The energy to part the interface into two relaxed slabs, with the film still strained.", "shortest_distance_across_A": "The shortest distance between an atom of the substrate and one of the film.", "interface_dipole_eV": "How far joining raises the film's levels against the substrate's, from where a common vacuum level puts them."}, "search": ["the learned potential PET-MAD, with D3's dispersion, relaxed 32 placings of 3 pairs of endings, and has a work of separation of 1.72 J/m² for this one", "YScO₃ ends, before relaxing and in one cell of its face, in O₂, O at 0.3 Å, Y₂Sc₂ at 1.0 Å, O at 1.7 Å", "CuAu₃ ends, before relaxing and in one cell of its face, in CuAu, Au₂ at 1.4 Å, CuAu at 2.8 Å"], "other_endings": ["in the same DFT with CuAu₃ ending in Au, CuAu at 1.4 Å, Au₂ at 2.8 Å (the cut goes through a plane of Au₂, and leaves it partly filled, with Au), which ranks 0.31 J/m² behind: electron barrier 3.74 eV, hole barrier 2.56 eV, dipole +0.73 eV and work of separation 1.42 J/m², with a bare work function of 4.88 eV for CuAu₃ and Cu–O nearest across (its joined cell's furthest atom, of O, moved 0.63 Å)", "in the same DFT with CuAu₃ ending in Au₂, CuAu at 1.4 Å, Au₂ at 2.8 Å, which ranks 0.41 J/m² behind: electron barrier 4.06 eV, hole barrier 2.25 eV, dipole +0.61 eV and work of separation 1.21 J/m², with a bare work function of 5.08 eV for CuAu₃ and Au–O nearest across (its joined cell's furthest atom, of Y, moved 0.51 Å)"], "bonding": "shortest distance across 1.89 Å (Cu–O, the film's atom first); contacts within 1.17 times their covalent radii and 0.7 Å of both atoms' shortest: Cu–O 4.4 per nm² at 1.89 Å, Au–Sc 4.4 per nm² at 3.04 Å, Au–Y 11.1 per nm² at 3.42–3.52 Å", "structure": {"cell_A": [[5.715, 0.0, 0.0], [0.0, 7.888, 0.0], [0.0, 0.0, 46.08]], "symbols": "O O O Y Sc Sc Y O O O O O O Y Sc Sc Y O O O O O O Y Sc Sc Y O O O O O O Y Sc Sc Y O O O O O O Y Sc Sc Y O O O O O O Y Sc Sc Y O O O O O O Y Sc Sc Y O O O Au Au Cu Au Au Au Cu Au Au Au Cu Au Au Au Cu Au Au Au Cu Au Au Au Cu Au Au Au Cu Au Au Au Cu Au Au Au Cu Au Au Au Cu Au", "substrate_atoms": 70, "positions_from_the_learned_potential_A": [[2.09, 3.76, 6.93], [2.09, 0.18, 6.93], [0.33, 5.92, 7.2], [3.08, 1.97, 7.67], [0.22, 7.85, 7.72], [0.22, 3.98, 7.71], [2.61, 5.92, 7.7], [5.35, 1.97, 7.97], [4.06, 4.49, 8.79], [4.07, 7.34, 8.79], [1.08, 4.36, 9.48], [1.09, 7.46, 9.48], [2.53, 1.97, 9.74], [5.36, 5.91, 10.25], [2.9, 7.87, 10.42], [2.9, 3.96, 10.42], [0.38, 1.97, 10.53], [3.2, 5.92, 11.12], [4.61, 3.38, 11.46], [4.61, 0.57, 11.46], [1.76, 3.41, 12.09], [1.76, 0.53, 12.09], [0.33, 5.92, 12.42], [3.22, 1.97, 13.02], [0.0, 0.0, 13.12], [0.0, 3.94, 13.12], [2.49, 5.92, 13.22], [5.39, 1.97, 13.82], [3.96, 4.48, 14.14], [3.96, 7.36, 14.14], [1.1, 4.48, 14.8], [1.1, 7.36, 14.8], [2.53, 1.97, 15.13], [5.35, 5.92, 15.72], [2.86, 0.0, 15.83], [2.86, 3.94, 15.83], [0.36, 1.97, 15.93], [3.18, 5.92, 16.53], [4.61, 3.41, 16.85], [4.61, 0.53, 16.85], [1.76, 3.41, 17.51], [1.76, 0.53, 17.51], [0.33, 5.92, 17.83], [3.22, 1.97, 18.43], [0.0, 0.0, 18.54], [0.0, 3.94, 18.54], [2.49, 5.92, 18.64], [5.39, 1.97, 19.24], [3.96, 4.48, 19.56], [3.96, 7.36, 19.56], [1.16, 4.5, 20.17], [1.16, 7.33, 20.17], [2.54, 1.97, 20.57], [5.34, 5.92, 21.12], [2.85, 0.01, 21.25], [2.86, 3.93, 21.25], [0.37, 1.97, 21.38], [3.14, 5.92, 21.96], [4.79, 3.71, 22.0], [4.79, 0.23, 22.0], [1.73, 3.41, 22.99], [1.73, 0.54, 22.98], [0.33, 5.91, 23.44], [2.9, 1.97, 24.32], [5.53, 0.02, 23.82], [5.52, 3.92, 23.83], [2.51, 5.91, 24.01], [5.12, 1.97, 24.09], [3.71, 4.2, 24.75], [3.71, 7.62, 24.74], [2.68, 5.9, 39.15], [5.4, 5.9, 39.15], [4.04, 3.93, 37.86], [1.18, 3.93, 37.84], [5.48, 5.9, 36.34], [2.59, 5.9, 36.34], [1.18, 3.93, 34.94], [4.04, 3.93, 34.95], [2.61, 5.9, 33.52], [5.46, 5.9, 33.52], [4.04, 3.93, 32.1], [1.18, 3.93, 32.1], [5.45, 5.91, 30.7], [2.62, 5.91, 30.7], [1.18, 3.91, 29.3], [4.04, 3.92, 29.25], [2.59, 5.91, 27.85], [5.48, 5.91, 27.84], [4.07, 4.02, 26.61], [1.16, 3.96, 26.52], [2.68, 1.96, 39.15], [5.4, 1.96, 39.15], [4.04, 7.88, 37.86], [1.18, 7.88, 37.84], [5.48, 1.96, 36.34], [2.59, 1.96, 36.34], [1.18, 7.88, 34.94], [4.04, 7.88, 34.95], [2.61, 1.96, 33.52], [5.46, 1.96, 33.52], [4.04, 7.88, 32.1], [1.18, 7.88, 32.1], [5.46, 1.96, 30.68], [2.6, 1.96, 30.66], [1.18, 0.01, 29.3], [4.04, 0.01, 29.25], [2.64, 1.96, 27.7], [5.47, 1.96, 27.75], [4.06, 7.79, 26.61], [1.16, 7.86, 26.52]], "relaxed_positions_A": [[2.09, 3.76, 6.93], [2.09, 0.18, 6.93], [0.33, 5.92, 7.2], [3.08, 1.97, 7.67], [0.22, 7.85, 7.72], [0.22, 3.98, 7.71], [2.61, 5.92, 7.7], [5.35, 1.97, 7.97], [4.06, 4.49, 8.79], [4.07, 7.34, 8.79], [1.08, 4.36, 9.48], [1.09, 7.46, 9.48], [2.53, 1.97, 9.74], [5.36, 5.91, 10.25], [2.9, 7.87, 10.42], [2.9, 3.96, 10.42], [0.38, 1.97, 10.53], [3.2, 5.92, 11.12], [4.61, 3.38, 11.46], [4.61, 0.57, 11.46], [1.76, 3.41, 12.09], [1.76, 0.53, 12.09], [0.33, 5.92, 12.42], [3.22, 1.97, 13.02], [0.0, 0.0, 13.12], [0.0, 3.94, 13.12], [2.49, 5.92, 13.22], [5.39, 1.97, 13.82], [3.96, 4.48, 14.14], [3.96, 7.36, 14.14], [1.1, 4.48, 14.8], [1.1, 7.36, 14.8], [2.53, 1.97, 15.13], [5.35, 5.92, 15.72], [2.86, 0.0, 15.83], [2.86, 3.94, 15.83], [0.36, 1.97, 15.93], [3.18, 5.92, 16.53], [4.61, 3.41, 16.85], [4.61, 0.53, 16.85], [1.76, 3.41, 17.51], [1.76, 0.53, 17.51], [0.33, 5.92, 17.83], [3.22, 1.97, 18.43], [0.0, 0.0, 18.54], [0.0, 3.94, 18.54], [2.49, 5.92, 18.64], [5.39, 1.97, 19.24], [3.96, 4.48, 19.56], [3.96, 7.36, 19.56], [1.16, 4.49, 20.19], [1.16, 7.34, 20.19], [2.54, 1.97, 20.59], [5.34, 5.92, 21.13], [2.86, 0.01, 21.24], [2.86, 3.93, 21.24], [0.36, 1.97, 21.37], [3.15, 5.92, 21.95], [4.78, 3.69, 22.02], [4.78, 0.25, 22.02], [1.74, 3.42, 23.0], [1.74, 0.53, 23.0], [0.34, 5.92, 23.44], [2.95, 1.97, 24.28], [5.55, 0.02, 23.82], [5.55, 3.92, 23.82], [2.53, 5.91, 23.99], [5.16, 1.97, 24.13], [3.72, 4.21, 24.77], [3.72, 7.62, 24.76], [2.7, 5.91, 39.17], [5.42, 5.91, 39.17], [4.06, 3.94, 37.88], [1.2, 3.93, 37.86], [5.49, 5.91, 36.36], [2.61, 5.91, 36.35], [1.19, 3.94, 34.96], [4.05, 3.94, 34.97], [2.62, 5.91, 33.54], [5.48, 5.91, 33.54], [4.05, 3.94, 32.12], [1.19, 3.94, 32.12], [5.47, 5.91, 30.7], [2.62, 5.91, 30.7], [1.18, 3.91, 29.32], [4.04, 3.92, 29.25], [2.59, 5.91, 27.86], [5.48, 5.91, 27.85], [4.06, 4.03, 26.62], [1.16, 3.96, 26.56], [2.7, 1.96, 39.17], [5.42, 1.96, 39.17], [4.06, 7.88, 37.88], [1.2, 7.88, 37.86], [5.49, 1.96, 36.36], [2.61, 1.96, 36.35], [1.19, 7.88, 34.96], [4.05, 7.88, 34.97], [2.62, 1.96, 33.54], [5.48, 1.96, 33.54], [4.05, 7.88, 32.12], [1.19, 7.88, 32.12], [5.47, 1.96, 30.69], [2.6, 1.96, 30.66], [1.18, 0.02, 29.32], [4.04, 0.01, 29.25], [2.65, 1.97, 27.69], [5.47, 1.97, 27.77], [4.06, 7.79, 26.62], [1.16, 7.86, 26.56]], "largest_force_eV_per_A": 0.007}, "run_times": ["structure search with the learned potential PET-MAD and D3 (110 atoms): 235 s on 16 vCPUs (AMD EPYC).", "r²SCAN+rVV10 potentials and edges of a bulk crystal in our DFT code (20 atoms): 13 s on 16 vCPUs (AMD EPYC).", "HSE06 band edges of a bulk crystal in our DFT code (20 atoms): 14 s on 60 vCPUs (AMD EPYC).", "r²SCAN+rVV10 relaxation of a slab in our DFT code, 7 runs (40 to 110 atoms): 42 to 536 s each on 16 vCPUs (AMD EPYC, Intel Xeon).", "r²SCAN+rVV10 single point of a slab in our DFT code, 7 runs (40 to 110 atoms): 41 to 457 s each on 16 vCPUs (AMD EPYC)."]}